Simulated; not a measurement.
{"property": "how strain changes a point defect's energies", "host": "hexagonal La2O3", "formula": "La2O3", "defect": "Si on a site of La paired with a vacancy of O", "symbol": "Si_La–v_O", "method": "Plane-wave PAW DFT, in a supercell of 120 sites with one k-point away from Γ, Gaussian smearing of 0.01 eV and no symmetry, at 0 K and without vibrations, dispersion or spin–orbit coupling. Each charge starts from its own lowest site, structure and spin, which a search of many sites, rebonded shapes and random moves had found in r²SCAN and HSE06, without strain and with an older build. HSE06 relaxed the atoms to 0.005 eV/Å without strain, and to 0.01 at each strain of the series. DD-r²SCAN and r²SCAN each moved the atoms again, without strain. Each method has its own lattice and elastic constants, and its cutoff's middle is 510 eV in HSE06, 570 eV in DD-r²SCAN and 570 eV in r²SCAN. DD-r²SCAN is a dielectric-dependent global hybrid on r²SCAN, whose 22.5% of exact exchange is the inverse of r²SCAN's optical permittivity. Each relaxed cell was searched for lower electronic states, with an open shell's net spin held. A strained one starts from the unstrained structure and magnetic order, so another form may come lower under strain. Dipoles come from the stress less the perfect supercell's, averaged over the defect's own symmetry. Charged formation energies have Kumagai and Oba's correction, with r²SCAN's static permittivity and its slope in the strain. Their dipoles take the band edge's own slope, in place of the program's estimated offset.", "known_error": "Against measurements, and as a share of their mean size, HSE06 missed the volumes of 12 dopants in Si, Ge, GaAs and diamond by 20% on average, the pressure shifts of 16 levels in Si, Ge, GaAs and InP by 19%, and the traceless dipoles of 6 defects in Si and diamond by 26%, with every clear sign right. Most of those levels' shifts are largely the band's own. No other host was checked, and so no oxide or nitride.", "definitions": "Strain and stress are positive in tension. The conventional cell's a lies along x and its b in the plane of x and y, and tensors are listed as xx, yy, zz, yz, xz and xy. The elastic dipole is minus the formation energy's slope in the strain, with the atoms' chemical potentials fixed. The relaxation volume is that energy's slope in the pressure, where 1 Å³ is 6.24 meV/GPa. It's the crystal's change of volume at a fixed number of sites. An atom's listed neighbours are only its nearest, and may leave out bonds that are over about a tenth longer. So these volumes and the series leave out the new site that a vacancy's atom may take elsewhere, which its formation volume and enthalpy would include. A charged defect's values depend on where its electrons go, and have the Fermi level tied to the valence band's top unless they name the conduction band. Where a strain splits either edge, dipoles and slopes take its mean, while the series takes the highest valence state and the lowest conduction one. In this host two valleys of the valence band's top are nearly level, so its slope is a blend of theirs. Under biaxial strain the crystal is a film on the named plane with a free face, and under uniaxial stress a bar along the named direction with free sides, both by linear elasticity. Slopes are for the printed orientation under each equivalent plane or direction. The series takes at each sign the one that lowers the energy most, as if the defect could turn. Each charge is oriented and turned by itself, so the difference of two charges' printed slopes needn't be a level's. The values hold only for the printed form and its copies under the host's symmetry. Any form on an unlike site or along an unlike bond wasn't strained, though it can lie close in energy and have slopes of the other sign.", "notes": ["By the search it can also take the charge -3, -2 and -1, at which it wasn't strained.", "All the methods share a supercell and k-point that needn't have the host's symmetry. Where an unpaired electron has nearly equal orbitals to choose from, that can pick one or turn the dipole.", "In HSE06 the correction for the charge's images gives +4 Å³ of the relaxation volume of the charge +3, which is less sure for that.", "At a biaxial strain of +2% in HSE06, the charge +3 may have changed its form, as an atom moved 0.46 Å."], "host_crystal": {"space_group": "P-3m1", "a_b_c_Å": {"HSE06": [3.919, 3.919, 6.139], "DD-r²SCAN": [3.923, 3.923, 6.111], "r²SCAN": [3.935, 3.935, 6.127]}, "volume_per_atom_Å3": {"HSE06": 16.33, "DD-r²SCAN": 16.29, "r²SCAN": 16.43}, "bulk_modulus_GPa": {"HSE06": 117, "DD-r²SCAN": 121, "r²SCAN": 116}, "elastic_constants_in_HSE06_GPa": {"C11": 215, "C12": 127, "C13": 83, "C14": 35, "C24": -35, "C33": 138, "C44": 63, "C56": 35, "C66": 44}, "band_gap_eV": {"HSE06": 5.28, "DD-r²SCAN": 6.05, "r²SCAN": 4.23}, "gap_under_pressure_meV_per_GPa": {"HSE06": 5.2, "DD-r²SCAN": 3.0, "r²SCAN": 1.8}, "dipole_to_add_per_unit_charge_for_the_conduction_band_in_HSE06_eV": [3.6, 3.6, -1.3, 0.0, 0.0, 0.0]}, "states": [{"charge": 3, "net_spin_μB": 0, "structure_in_HSE06": {"point_group_within_0.1_Å": "1", "in_words": "One Si has 4 O at 1.65 to 1.67 Å, and lies 0.66 Å from a site of La, which in the perfect crystal has 7 neighbours at a mean 2.53 Å. A site of O, which in the perfect crystal has 6 neighbours at a mean 2.73 Å, is empty, with 5 La at 2.75 to 2.84 Å and 1 Si at 3.06 Å from its middle. The host's other largest moves are O by 1.21 Å, O by 0.89 Å, O by 0.77 Å and O by 0.76 Å.", "nearest_atoms_Å": ["Si -0.93 0.55 -1.08", "O -0.88 -1.00 -0.54", "O -2.36 1.35 -0.87", "O 0.44 1.36 -0.61", "O -0.86 0.48 -2.75", "O 2.61 0.44 2.10", "La 2.89 0.69 -0.38", "La 0.92 -2.83 -0.45", "La 0.78 1.87 2.44", "La -1.23 -1.70 2.54", "La 3.04 -1.78 2.53"]}, "Bader_charges_and_volumes_in_HSE06": "Si +3.27 e and 3.1 Å³; the perfect host's La +2.13 e and 18.6 Å³; the perfect host's O -1.42 e and 14.8 Å³", "elastic_dipole_eV": {"HSE06": [-9.5, -5.9, 7.4, 1.2, -4.8, 1.1], "DD-r²SCAN": [-11.6, -8.2, 6.0, 1.6, -4.8, 1.2], "r²SCAN": [-12.2, -8.9, 7.5, 1.5, -4.6, 1.0]}, "relaxation_volume_Å3": {"HSE06": 2.2, "DD-r²SCAN": 0.3, "r²SCAN": 1.2}, "relaxation_volume_with_the_Fermi_level_at_the_conduction_band_Å3": {"HSE06": 4.7, "DD-r²SCAN": 1.7, "r²SCAN": 2.1}, "slopes_of_the_formation_energy": {"meV_per_%_of_biaxial_strain": {"(0 0 1)": {"HSE06": 243, "DD-r²SCAN": 274, "r²SCAN": 306}}, "meV_per_%_of_strain_under_uniaxial_stress": {"[1 0 0]": {"HSE06": 82, "DD-r²SCAN": 94, "r²SCAN": 98}, "[1 1 0]": {"HSE06": -33, "DD-r²SCAN": -18, "r²SCAN": -7}, "[0 1 0]": {"HSE06": 75, "DD-r²SCAN": 82, "r²SCAN": 85}}}}, {"charge": 2, "net_spin_μB": 1, "structure_in_HSE06": {"point_group_within_0.04_Å": "m", "in_words": "One Si has 4 O at 1.65 to 1.67 Å, and lies 0.84 Å from a site of La, which in the perfect crystal has 7 neighbours at a mean 2.53 Å. A site of O, which in the perfect crystal has 6 neighbours at a mean 2.73 Å, is empty, with 5 La at 2.75 to 2.81 Å and 1 Si at 3.23 Å from its middle. The host's other largest moves are O by 0.72 Å, O by 0.66 Å, O by 0.66 Å and O by 0.42 Å. The largest moments, in μB, are 0.21 on La, 0.18 on La, 0.18 on La and 0.13 on La.", "nearest_atoms_Å": ["Si 0.00 -1.11 -1.17", "O 1.38 -0.28 -0.83", "O 0.00 -2.72 -0.83", "O -1.39 -0.28 -0.83", "O 0.00 -1.13 -2.85", "La -1.98 2.24 -0.37", "La 1.98 2.24 -0.37", "La 0.00 3.45 2.71", "La 2.03 -0.13 2.68", "La -2.03 -0.13 2.68", "O -2.33 -2.43 1.31"]}, "Bader_charges_and_volumes_in_HSE06": "Si +3.27 e and 3.1 Å³", "elastic_dipole_eV": {"HSE06": [-6.0, -10.2, 5.5, -2.2, 0.0, 0.0], "DD-r²SCAN": [-7.8, -11.9, 5.0, -2.3, 0.0, 0.0], "r²SCAN": [-8.4, -12.3, 5.4, -2.2, 0.0, 0.0]}, "relaxation_volume_Å3": {"HSE06": 0.4, "DD-r²SCAN": -0.6, "r²SCAN": -0.5}, "relaxation_volume_with_the_Fermi_level_at_the_conduction_band_Å3": {"HSE06": 2.1, "DD-r²SCAN": 0.4, "r²SCAN": 0.1}, "slopes_of_the_formation_energy": {"meV_per_%_of_biaxial_strain": {"(0 0 1)": {"HSE06": 229, "DD-r²SCAN": 260, "r²SCAN": 276}}, "meV_per_%_of_strain_under_uniaxial_stress": {"[1 0 0]": {"HSE06": -16, "DD-r²SCAN": -1, "r²SCAN": 4}, "[1 1 0], [0 1 0]": {"HSE06": 66, "DD-r²SCAN": 76, "r²SCAN": 77}}}}, {"charge": 1, "net_spin_μB": 0, "structure_in_HSE06": {"point_group_within_0.1_Å": "m", "in_words": "One Si has 3 O at 1.70 to 1.73 Å, and lies 0.84 Å from a site of La, which in the perfect crystal has 7 neighbours at a mean 2.53 Å. A site of O, which in the perfect crystal has 4 neighbours at a mean 2.38 Å, is empty, with 1 Si at 2.24 Å, 2 La at 2.42 Å and 1 La at 2.67 Å from its middle. The host's other largest moves are O by 0.60 Å, O by 0.59 Å, O by 0.42 Å and O by 0.40 Å.", "nearest_atoms_Å": ["Si 0.97 -0.56 -0.09", "O 2.48 0.20 0.10", "O 1.07 -2.25 0.10", "O 0.95 -0.55 -1.82", "La -0.89 2.86 0.81", "La -2.92 -0.66 0.82", "La -1.01 0.58 -2.58", "O -1.32 -1.89 2.33", "O 1.00 2.10 2.31"]}, "Bader_charges_and_volumes_in_HSE06": "Si +1.83 e and 17.3 Å³", "elastic_dipole_eV": {"HSE06": [-7.6, -8.5, 5.1, 0.0, 0.0, -0.8], "DD-r²SCAN": [-9.6, -10.4, 4.4, 0.1, -0.2, -0.7], "r²SCAN": [-9.6, -10.3, 4.7, 0.1, -0.1, -0.7]}, "relaxation_volume_Å3": {"HSE06": 0.0, "DD-r²SCAN": -1.1, "r²SCAN": -0.9}, "relaxation_volume_with_the_Fermi_level_at_the_conduction_band_Å3": {"HSE06": 0.9, "DD-r²SCAN": -0.7, "r²SCAN": -0.6}, "slopes_of_the_formation_energy": {"meV_per_%_of_biaxial_strain": {"(0 0 1)": {"HSE06": 222, "DD-r²SCAN": 256, "r²SCAN": 259}}, "meV_per_%_of_strain_under_uniaxial_stress": {"[1 0 0], [0 1 0]": {"HSE06": 30, "DD-r²SCAN": 43, "r²SCAN": 44}, "[1 1 0]": {"HSE06": 52, "DD-r²SCAN": 61, "r²SCAN": 61}}}}], "levels": [{"transition": "(+3/+2)", "above_the_valence_band_eV": {"HSE06": 3.71, "DD-r²SCAN": 4.09, "r²SCAN": 2.95}, "growth_of_its_distance_from_the_valence_band_meV_per_GPa": {"HSE06": -11, "DD-r²SCAN": -5, "r²SCAN": -10}, "growth_of_its_distance_from_the_conduction_band_meV_per_GPa": {"HSE06": 16, "DD-r²SCAN": 8, "r²SCAN": 12}}, {"transition": "(+2/+1)", "notes": ["These charges' lowest forms are different centres, on unlike sites, along unlike axes or with their parts exchanged. So this level and its shifts hold only if the defect can move from one to the other."], "above_the_valence_band_eV": {"HSE06": 4.03, "DD-r²SCAN": 4.6, "r²SCAN": 3.29}, "growth_of_its_distance_from_the_valence_band_meV_per_GPa": {"HSE06": -2, "DD-r²SCAN": -3, "r²SCAN": -3}, "growth_of_its_distance_from_the_conduction_band_meV_per_GPa": {"HSE06": 8, "DD-r²SCAN": 6, "r²SCAN": 5}}], "agreement_of_the_methods": "Each of the defect's volumes and slopes has 3 methods. Of the 18 that aren't close to zero, they differ on the sign of 3 (the uniaxial slope for the charge +2 on [1 0 0], the volume of the charge +1 and the volume of the charge +1 at the conduction band), and their range is a median 44% of the largest size. They agree on the order of the charges' volumes. With r²SCAN in a supercell of 240 sites with its own shape and k-point, the relaxation volume of the charge +3 is 1.4 Å³ against 1.2, which differs by 1% of the host's volume per atom. Its dipole's components change by up to 1.1 eV and its principal values by 1.1, of at most 13.6. With r²SCAN in a supercell of 240 sites with its own shape and k-point, the relaxation volume of the charge +2 is 0.3 Å³ against -0.5, which differs by 4% of the host's volume per atom. Its dipole's components change by up to 0.7 eV and its principal values by 0.9, of at most 12.5. With r²SCAN in a supercell of 240 sites with its own shape and k-point, the relaxation volume of the charge +1 is -1.0 Å³ against -0.9, which differs by 1% of the host's volume per atom. Its dipole's components change by up to 0.5 eV and its principal values by 0.5, of at most 10.7.", "series_in_HSE06": {"hydrostatic_pressure": {"volume_change_%": [-1.5, 0.0, 1.5], "pressure_GPa": [1.81, 0.0, -1.7], "band_gap_eV": [5.284, 5.28, 5.272], "charge_+3": {"change_in_formation_energy_meV": [9, 0, -39], "the_same_at_the_conduction_band_meV": [22, 0, -62], "mean_distance_from_Si_to_its_4_nearest_O_Å": [1.656, 1.657, 1.658], "mean_distance_from_an_empty_site_of_O_to_its_neighbours_Å": [2.814, 2.836, 2.86]}, "charge_+2": {"change_in_formation_energy_meV": [-1, 0, -21], "the_same_at_the_conduction_band_meV": [8, 0, -36], "mean_distance_from_Si_to_its_4_nearest_O_Å": [1.653, 1.654, 1.655], "mean_distance_from_an_empty_site_of_O_to_its_neighbours_Å": [2.835, 2.859, 2.884]}, "charge_+1": {"change_in_formation_energy_meV": [-8, 0, -18], "the_same_at_the_conduction_band_meV": [-3, 0, -26], "mean_distance_from_Si_to_its_3_nearest_O_Å": [1.711, 1.712, 1.713], "mean_distance_from_an_empty_site_of_O_to_its_neighbours_Å": [2.418, 2.436, 2.455]}, "(+3/+2)_above_the_valence_band_eV": [3.7, 3.709, 3.727], "(+2/+1)_between_different_centres_above_the_valence_band_eV": [4.027, 4.034, 4.037]}, "biaxial_strain_on_(0 0 1)": {"strain_%": [-2.0, -1.0, 0.0, 1.0, 2.0], "stress_GPa": [-5.24, -2.52, 0.0, 2.3, 4.39], "volume_change_per_unit_strain": 0.79, "band_gap_eV": [5.377, 5.353, 5.28, 5.163, 5.05], "rise_of_the_valence_top_beyond_its_mean_slope_meV": [62, 15, 0, 29, 56], "charge_+3": {"change_in_formation_energy_meV": [-446, -237, 0, 296, 489], "the_same_at_the_conduction_band_meV": [-154, -16, 0, -54, -200], "mean_distance_from_Si_to_its_4_nearest_O_Å": [1.65, 1.654, 1.657, 1.66, 1.659], "mean_distance_from_an_empty_site_of_O_to_its_neighbours_Å": [2.829, 2.833, 2.836, 2.84, 2.848]}, "charge_+2": {"change_in_formation_energy_meV": [-444, -226, 0, 254, 438], "the_same_at_the_conduction_band_meV": [-249, -79, 0, 21, -21], "mean_distance_from_Si_to_its_4_nearest_O_Å": [1.647, 1.651, 1.654, 1.657, 1.659], "mean_distance_from_an_empty_site_of_O_to_its_neighbours_Å": [2.84, 2.85, 2.859, 2.87, 2.882]}, "charge_+1": {"change_in_formation_energy_meV": [-510, -238, 0, 216, 360], "the_same_at_the_conduction_band_meV": [-413, -165, 0, 99, 131], "mean_distance_from_Si_to_its_3_nearest_O_Å": [1.706, 1.709, 1.712, 1.715, 1.717], "mean_distance_from_an_empty_site_of_O_to_its_neighbours_Å": [2.39, 2.413, 2.436, 2.459, 2.481]}, "(+3/+2)_above_the_valence_band_eV": [3.711, 3.72, 3.709, 3.667, 3.658], "(+2/+1)_between_different_centres_above_the_valence_band_eV": [3.968, 4.022, 4.034, 3.996, 3.956]}, "uniaxial_stress_along_[1 0 0]_unless_another_is_named": {"strain_%": [-1.0, 0.0, 1.0], "stress_GPa": [-0.83, 0.0, 0.81], "volume_change_per_unit_strain": 0.13, "band_gap_eV": [5.257, 5.28, 5.249], "rise_of_the_valence_top_beyond_its_mean_slope_meV": [35, 0, 14], "charge_+3": {"direction": ["[1 0 0]", null, "[1 1 0]"], "change_in_formation_energy_meV": [19, 0, 4], "the_same_at_the_conduction_band_meV": [-49, 0, -88], "mean_distance_from_Si_to_its_4_nearest_O_Å": [1.657, 1.657, 1.658], "mean_distance_from_an_empty_site_of_O_to_its_neighbours_Å": [2.833, 2.836, 2.836]}, "charge_+2": {"direction": ["[1 1 0]", null, "[1 0 0]"], "change_in_formation_energy_meV": [0, 0, 6], "the_same_at_the_conduction_band_meV": [-45, 0, -56], "mean_distance_from_Si_to_its_4_nearest_O_Å": [1.653, 1.654, 1.654], "mean_distance_from_an_empty_site_of_O_to_its_neighbours_Å": [2.857, 2.859, 2.859]}, "charge_+1": {"direction": ["[1 1 0]", null, "[1 0 0]"], "change_in_formation_energy_meV": [-24, 0, 35], "the_same_at_the_conduction_band_meV": [-46, 0, 4], "mean_distance_from_Si_to_its_3_nearest_O_Å": [1.712, 1.712, 1.713], "mean_distance_from_an_empty_site_of_O_to_its_neighbours_Å": [2.435, 2.436, 2.442]}, "(+3/+2)_above_the_valence_band_eV": [3.691, 3.709, 3.711], "(+2/+1)_between_different_centres_above_the_valence_band_eV": [4.01, 4.034, 4.064]}}, "run_times": ["HSE06 relaxation and search for lower states of the perfect supercell, in the DFT code (120 atoms): 48 s on one H200.", "HSE06 relaxation and search for lower states, in the DFT code, 3 runs (119 atoms): 670 to 2,010 s each on 16 vCPUs (AMD EPYC, AMD EPYC 9755, Intel Xeon).", "HSE06 relaxations and searches for lower states under strain of the perfect supercell, in the DFT code, 4 runs (120 atoms): 49 to 87 s each on one H200.", "HSE06 relaxations and searches for lower states under strain, in the DFT code, 3 runs (119 atoms): 5,497 to 17,657 s each on 16 vCPUs (AMD EPYC, Intel Xeon).", "DD-r²SCAN relaxation and search for lower states of the perfect supercell, in the DFT code (120 atoms): 39 s on one H200.", "DD-r²SCAN relaxation and search for lower states, in the DFT code, 3 runs (119 atoms): 42 to 59 s each on one H100.", "r²SCAN relaxation and search for lower states of the perfect supercell, in the DFT code (120 atoms): 177 s on 8 vCPUs (AMD EPYC).", "r²SCAN relaxation and search for lower states, in the DFT code, 3 runs (119 atoms): 233 to 536 s each on 8 vCPUs (Intel Xeon).", "r²SCAN relaxation and search for lower states of the perfect supercell, in the DFT code (240 atoms): 481 s on 16 vCPUs (AMD EPYC).", "r²SCAN relaxation and search for lower states, in the DFT code, 3 runs (239 atoms): 733 to 1,279 s each on 16 vCPUs (AMD EPYC, Intel Xeon)."]}